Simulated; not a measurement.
{"property": "segregation of a dopant, solute or vacancy to a planar fault", "host": "Ru", "host_structure": "hcp", "fault": "coherent twin boundary on (1 0 -1 1)", "guest": "interstitial N", "series": ["Interstitials at the coherent twin boundary on (1 0 -1 1) in hcp Ru"], "definition": "A segregation energy is that of the cell with the guest at a site, less that with it at the reference, 6.2 Å from the fault's middle. A negative one means that the fault binds the guest. The crystal is mirrored across the boundary.", "method": "r²SCAN, with plane waves and PAW, in a fixed periodic cell of 252 sites, in which the faults lie 19 Å apart and the guest 9.7 Å from its images. The learned potential PET-MAD, which knows no charge, relaxed 23 starts, in the empty spheres near the fault and far from it. r²SCAN relaxed every atom from 6 starts, among them the potential's lowest forms, keeping each start's symmetry. The plane waves faded out smoothly about a cutoff of 510 eV, with Gaussian smearing of 0.2 eV, and energies are taken to zero width. It was relaxed on 4×3×1 k-points, and its energy is on 7×6×1 (generalised). The DFT code's search for lower electronic states ran on each final structure, on the coarser mesh, and included magnetic ones. PBEsol and RPBE repeated the main sites as single points on r²SCAN's structures, at 480 and 480 eV. The structures were scaled by 0.996 for PBEsol and 1.011 for RPBE, which brings the pure host to that functional's own volume. There is no spin–orbit coupling, and no vibration or temperature. Neighbours are listed out to 3.22 Å, or to 1.22 times the nearest one's distance if that is more.", "known_errors": "These segregation energies haven't been checked against measurements. Wider or longer cells, or denser k-meshes, moved the energies of ten substitutional solutes in nonmagnetic elemental metals by 0.005 eV (5%) on average, and at most by 0.02. Larger cells weren't tried in compounds. A search with three times the starts and no symmetry changed one of 13 cases drawn at random, none of them an interstitial, by over 0.01 eV. That was Ni in TiN, by 0.06, which can leave its site in several directions. A metal's expansion is an estimate, corrected by the finer mesh's stress and a guessed stiffness, and can differ by 0.05 Å from its relaxed structure's.", "segregation_energy_on_the_lowest_site_found_in_the_fault's_own_layers_eV": {"r2SCAN": -0.642, "PBEsol": -0.662, "RPBE": -0.598}, "agreement": "The methods agree on the sign. They span 0.064, or 10% of their mean size.", "sites": [{"height_ang": 0.99, "segregation_energy_eV": {"r2SCAN": -0.434}, "r2SCAN": {"neighbours_ang": "1 Ru at 1.889, 2 Ru at 1.902, 1 Ru at 1.926, 1 Ru at 2.597, 2 Ru at 3.010, 2 Ru at 3.159, 1 Ru at 3.213", "bader_charge_e": -1.0, "segregation_on_the_coarser_mesh_eV": -0.455}}, {"height_ang": 1.1, "segregation_energy_eV": {"r2SCAN": -0.376}, "r2SCAN": {"neighbours_ang": "1 Ru at 1.908, 2 Ru at 1.951, 2 Ru at 2.043, 1 Ru at 2.422, 2 Ru at 3.096", "bader_charge_e": -1.07, "segregation_on_the_coarser_mesh_eV": -0.383}}, {"height_ang": 1.56, "segregation_energy_eV": {"r2SCAN": -0.642, "PBEsol": -0.662, "RPBE": -0.598}, "r2SCAN": {"neighbours_ang": "1 Ru at 1.908, 2 Ru at 2.012, 2 Ru at 2.029, 1 Ru at 2.532, 2 Ru at 3.040, 1 Ru at 3.085, 2 Ru at 3.176", "bader_charge_e": -1.06, "segregation_on_the_coarser_mesh_eV": -0.665}}, {"height_ang": 3.06, "segregation_energy_eV": {"r2SCAN": -0.067}, "r2SCAN": {"neighbours_ang": "2 Ru at 2.001, 1 Ru at 2.017, 2 Ru at 2.026, 1 Ru at 2.034, 1 Ru at 3.168", "bader_charge_e": -1.13, "segregation_on_the_coarser_mesh_eV": -0.065}}, {"height_ang": -6.17, "role": "the reference", "stands_at_eV": 0.0, "r2SCAN": {"neighbours_ang": "2 Ru at 1.999, 1 Ru at 2.005, 2 Ru at 2.011, 1 Ru at 2.028", "bader_charge_e": -1.13}}, {"height_ang": -6.75, "segregation_energy_eV": {"r2SCAN": 0.206}, "r2SCAN": {"neighbours_ang": "1 Ru at 1.841, 3 Ru at 1.874, 1 Ru at 2.826, 2 Ru at 3.100, 2 Ru at 3.120, 2 Ru at 3.129, 2 Ru at 3.198", "bader_charge_e": -0.99, "segregation_on_the_coarser_mesh_eV": 0.203}}], "relaxation_volume_at_the_reference_from_the_cell's_pressure_r2SCAN_ang3": 8.0, "clean_fault_r2SCAN": {"energy_mJ_per_m2": 589, "expansion_along_the_normal_ang": 0.06, "volume_for_each_site_ang3": 13.55}, "perfect_crystal_r2SCAN": {"space_group": "P6_3/mmc (194)", "unstrained_cell_to_which_the_indices_refer": {"a_ang": 2.704, "b_ang": 2.704, "c_ang": 4.263, "alpha": 90.0, "beta": 90.0, "gamma": 120.0}, "bulk_modulus_at_fixed_shape_and_sites_GPa": 338}, "structures_r2SCAN": {"about": "The atoms are those nearest the guest, in Å from it, with z along the fault's normal.", "cell_ang": [[0.0, -9.727, 0.0], [9.465, 4.864, 0.0], [0.0, 0.0, 37.078]], "at_a_height_of_1.56_ang": ["N 0.000 0.000 0.000", "Ru 0.000 -0.032 -1.908", "Ru -1.417 1.192 0.788", "Ru 1.417 1.192 0.788", "Ru -1.379 -1.447 0.350", "Ru 1.379 -1.447 0.350", "Ru 0.000 -0.360 2.506", "Ru -1.354 2.228 -1.564", "Ru 1.354 2.228 -1.564", "Ru 0.000 -2.650 -1.579", "Ru 2.733 -0.009 -1.619", "Ru -2.733 -0.009 -1.619", "Ru 0.000 3.439 0.321", "Ru 0.000 2.293 2.785", "Ru 2.724 -0.355 2.463", "Ru -2.724 -0.355 2.463", "Ru 0.000 -3.729 0.727", "Ru -1.361 -2.600 2.756", "Ru 1.361 -2.600 2.756", "Ru -1.378 -1.474 -3.502", "Ru 1.378 -1.474 -3.502", "Ru -2.692 -2.629 -1.556", "Ru 2.692 -2.629 -1.556", "Ru -1.366 1.129 -3.861", "Ru 1.366 1.129 -3.861", "Ru 4.048 1.145 0.736", "Ru -4.048 1.145 0.736", "Ru -4.041 -1.438 0.329", "Ru 4.041 -1.438 0.329", "Ru 2.705 3.425 0.337"], "at_the_reference": ["N 0.000 0.000 0.000", "Ru -1.457 1.349 -0.232", "Ru 1.457 1.349 -0.232", "Ru 0.000 0.137 2.000", "Ru -1.452 -1.378 0.194", "Ru 1.452 -1.379 0.194", "Ru 0.000 -0.175 -2.020", "Ru 0.000 -2.499 2.233", "Ru 2.745 0.172 1.916", "Ru -2.745 0.172 1.916", "Ru 0.000 2.464 -2.280", "Ru 2.744 -0.209 -1.940", "Ru -2.744 -0.209 -1.940", "Ru -1.360 2.419 2.214", "Ru 1.360 2.419 2.214", "Ru 0.000 3.552 0.158", "Ru 0.000 -3.577 -0.197", "Ru -1.360 -2.454 -2.259", "Ru 1.360 -2.454 -2.259", "Ru -1.350 -0.964 3.906", "Ru 1.350 -0.964 3.906", "Ru 4.051 1.300 -0.197", "Ru -4.051 1.300 -0.197", "Ru 2.705 -2.453 2.197", "Ru -2.705 -2.453 2.197", "Ru 4.050 -1.327 0.159", "Ru -2.704 2.418 -2.244", "Ru 2.704 2.418 -2.244", "Ru -4.050 -1.327 0.159", "Ru -1.346 0.925 -3.964"]}, "run_times": ["r²SCAN relaxation of the perfect crystal, in the DFT code (2 atoms): 19 s on 8 vCPUs (AMD EPYC).", "a search of a boundary's structures on the learned potential PET-MAD (36 atoms): 39 s on 16 vCPUs (Intel Xeon).", "r²SCAN relaxation of a fault, with single points of it and of the perfect crystal, in the DFT code (36 atoms): 875 s on 16 vCPUs (AMD EPYC).", "a search of a guest's sites and forms on the learned potential PET-MAD (252 atoms): 122 s on 16 vCPUs (AMD EPYC).", "r²SCAN runs of the wide cell without a guest, in the DFT code, 2 runs (252 atoms): 816 to 3,319 s each on 16 vCPUs (Intel Xeon, Intel Xeon 6975P-C).", "r²SCAN relaxation and single point of a guest at one site, in the DFT code, 6 runs (253 atoms): 3,020 to 7,393 s each on 32 vCPUs (AMD EPYC, AMD EPYC 9755, Intel Xeon).", "PBEsol search for the perfect crystal's volume, in the DFT code (2 atoms): 7 s on 8 vCPUs (AMD EPYC).", "PBEsol single points on r²SCAN's structures, in the DFT code (253 atoms): 4,687 s on 32 vCPUs (AMD EPYC 9755).", "PBEsol single points on r²SCAN's structures, in the DFT code (253 atoms): 67 s on one H100.", "RPBE search for the perfect crystal's volume, in the DFT code (2 atoms): 9 s on 8 vCPUs (AMD EPYC).", "RPBE single points on r²SCAN's structures, in the DFT code, 2 runs (253 atoms): 3,536 to 5,864 s each on 32 vCPUs (AMD EPYC 9755, Intel Xeon)."]}